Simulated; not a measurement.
{"material": "Fm-3m PbSe(110) on C2/m CuNbO₃(110)", "family": "junctions of semiconductors and insulators", "design": {"substrate": "CuNbO3", "film": "PbSe", "fit": 1}, "method": "One abrupt interface between two stoichiometric slabs in vacuum, at 0 K, with the film strained to the substrate. Indices are on the axes of each space group's standard setting. Each crystal was relaxed beforehand in r²SCAN+rVV10 in VASP. The learned potential PET-MAD ranked its faces and endings, and with D3 chose the arrangement, and but for magnetic metals and some other magnets set the film's thinning and inner displacements and each slab's far face, which DFT holds as they are. r²SCAN+rVV10 in our DFT code (PAW, 480 eV, dipole correction) relaxed up to 6 Å on each side of the interface, and the same atoms of each slab alone, for up to three pairs of endings. The values are those of the pair with the highest work of separation less the cost of its two cuts, which is the potential's less what the bare slabs gain in DFT. Band edges are those of the unstrained bulk crystals in HSE06, plus any spin–orbit shift, lined up by the atoms' potentials in each slab's middle, and followed to the interface along any field there. The spin–orbit shifts of PbSe are HSE06's own, on that build. They're how far the whole zone's edges move, against the mean potential, when the coupling is turned on. The spin–orbit shifts of CuNbO₃ are from r²SCAN in VASP.", "check_against_measurements": {"summary": "The valence offsets were compared with published measurements on 103 pairs, whatever face was measured, and the conduction offsets on 40, many of them derived from measured gaps. They were 0.91 and 0.93 eV off (root mean square). Half of the valence offsets were within 0.38 eV, but 19 missed by over 1 eV, and the worst by 3.9 eV. Sorted afterwards, those with a face that is said to be made neutral by a partly filled plane, or with a warning of a field, did no better than predicting no change, and those with a gap of over 6 eV were about 1.2 eV off. The work and the dipole are unchecked. About a fifth of the library was added after this comparison: most of its magnets, ordered alloys and semimetals, every crystal of over 24 atoms, and those with Pr, Nd or a noble gas.", "properties": {"valence offset": {"bar": "missed, with a mean error in a change of 0.92 eV, against a bar of 0.35 and 1.76 for predicting no change", "least_change_taken_as_resolved": "0.95 eV"}, "conduction offset": {"bar": "missed, with a mean error in a change of 0.70 eV, against a bar of 0.35 and 1.42 for predicting no change", "least_change_taken_as_resolved": "0.95 eV"}}}, "known_limit": "Our DFT code often warns that a k-mesh, which is shifted off Γ, lacks the crystal's symmetry. For 107 bulk crystals with that warning, the HSE06 gaps were within 0.1 eV of VASP's. Its effect on the slabs is untested.", "warnings": ["Nothing tests how far the two crystals would react in time, or whether this interface could be grown. Other faces, endings or oxygen contents can give very different values."], "caution": "Some of these results are doubtful; see the notes after them.", "substrate": {"formula": "CuNbO3", "space_group": "C2/m", "lattice_lengths_A": [9.458, 8.445, 6.685], "face": "(110)", "cells_in_the_ending": 1, "outer_planes_before_relaxing": "O, O at 0.9 Å, CuNbO at 1.4 Å, NbO at 1.7 Å", "on_the_relaxed_bare_face": "each element's outermost atom lies at a depth of 0.0 Å for O, 1.5 Å for Nb and 1.7 Å for Cu", "hse06_gap_eV": 2.24, "r2scan_rvv10_gap_without_spin_orbit_coupling_eV": 1.28, "spin_orbit_coupling_included": true, "bare_ionisation_energy_eV": 7.05, "bare_electron_affinity_eV": 4.8}, "film": {"formula": "PbSe", "space_group": "Fm-3m", "lattice_lengths_A": [6.145, 6.145, 6.145], "face": "(110)", "cells_in_the_ending": 1, "outer_planes_before_relaxing": "PbSe, PbSe at 2.2 Å", "on_the_relaxed_bare_face": "each element's outermost atom lies at a depth of 0.0 Å for Se and 0.1 Å for Pb", "note": "The lattice lengths are the unstrained crystal's, and the bare levels the strained film's.", "hse06_gap_eV": 0.15, "r2scan_rvv10_gap_without_spin_orbit_coupling_eV": 0.57, "spin_orbit_coupling_included": true, "bare_ionisation_energy_eV": 4.7, "bare_electron_affinity_eV": 4.54}, "fit": "3 cells of PbSe(110) on 2 of CuNbO₃(110), with [001] along [1-10], in 84.7 Å² and 226 atoms; the film is strained by +4.3% and +1.5% in the plane and −2.3% along its normal", "values": {"valence_offset_eV": 1.17, "conduction_offset_eV": -0.92, "work_of_separation_J_per_m2": 0.66, "shortest_distance_across_A": 2.29, "interface_dipole_eV": -1.18, "alignment": "straddling (type I), with the lower conduction edge in PbSe and the higher valence edge in PbSe"}, "standard_errors": {}, "definitions": {"valence_offset_eV": "The film's valence edge less the substrate's.", "conduction_offset_eV": "The film's conduction edge less the substrate's.", "work_of_separation_J_per_m2": "The energy to part the interface into two relaxed slabs, with the film still strained.", "shortest_distance_across_A": "The shortest distance between an atom of the substrate and one of the film.", "interface_dipole_eV": "How far joining raises the film's levels against the substrate's, from where a common vacuum level puts them."}, "search": ["the learned potential PET-MAD, with D3's dispersion, relaxed 32 placings of 2 pairs of endings, and has a work of separation of 0.69 J/m² for this one", "CuNbO₃ ends, before relaxing and in one cell of its face, in O, O at 0.9 Å, CuNbO at 1.4 Å, NbO at 1.7 Å", "PbSe ends, before relaxing and in one cell of its face, in PbSe, PbSe at 2.2 Å"], "other_endings": ["in the same DFT with CuNbO₃ ending in O, CuO at 0.5 Å, CuNbO at 0.9 Å, NbO at 1.2 Å, which ranks 0.16 J/m² behind: valence offset +1.21 eV, conduction offset −0.88 eV, dipole −0.71 eV and work of separation 0.55 J/m², with a bare ionisation energy of 6.62 eV for CuNbO₃ and Se–Cu nearest across (its joined cell's furthest atom, of O, moved 1.91 Å; less sure, for states deep in a bare slab's gap and a rearranged joined cell)"], "bonding": "shortest distance across 2.29 Å (Pb–O, the film's atom first); contacts within 1.17 times their covalent radii and 0.7 Å of both atoms' shortest: Pb–O 2.4 per nm² at 2.29–2.36 Å, Se–Nb 2.4 per nm² at 2.73–2.75 Å", "structure": {"cell_A": [[6.34, 0.0, 0.0], [0.356, 13.364, 0.0], [0.0, 0.0, 61.44]], "symbols": "O O O Nb Cu O Nb Cu O O O O Cu Nb O Cu Nb O O O O O O Nb Cu O Nb Cu O O O O Cu Nb O Cu Nb O O O O O O Nb Cu O Nb Cu O O O O Cu Nb O Cu Nb O O O O O O Nb Cu O Nb Cu O O O O Cu Nb O Cu Nb O O O O O O Nb Cu O Nb Cu O O O O Cu Nb O Cu Nb O O O O O O Nb Cu O Nb Cu O O O O Cu Nb O Cu Nb O O O O O O Nb Cu O Nb Cu O O O O Cu Nb O Cu Nb O O O O O O Nb Cu O Nb Cu O O O O Cu Nb O Cu Nb O O O Pb Se Pb Se Pb Se Pb Se Pb Se Pb Se Pb Se Pb Se Pb Se Pb Se Pb Se Pb Se Pb Se Pb Se Pb Se Pb Se Pb Se Pb Se Pb Se Pb Se Pb Se Pb Se Pb Se Pb Se Pb Se Pb Se Pb Se Pb Se Pb Se Pb Se Pb Se Pb Se Pb Se", "substrate_atoms": 160, "positions_from_the_learned_potential_A": [[5.03, 2.11, 6.95], [1.87, 6.2, 8.02], [4.34, 4.66, 8.21], [2.4, 4.6, 8.67], [2.5, 1.01, 8.63], [0.82, 3.58, 8.32], [5.33, 2.84, 8.47], [5.1, 6.23, 8.93], [3.3, 2.57, 9.18], [5.75, 1.14, 9.52], [2.52, 4.74, 10.54], [5.16, 3.3, 10.79], [3.44, 6.25, 11.09], [3.25, 2.83, 11.27], [1.47, 2.17, 11.23], [5.88, 4.88, 11.35], [6.1, 1.38, 11.5], [4.01, 1.13, 11.73], [0.35, 6.37, 11.93], [3.31, 3.71, 12.9], [5.97, 2.22, 13.3], [2.77, 6.28, 14.18], [5.27, 4.78, 14.57], [3.24, 4.61, 14.64], [3.38, 1.07, 14.85], [1.5, 3.76, 14.93], [6.14, 3.01, 14.98], [5.97, 6.36, 15.26], [4.08, 2.65, 15.44], [0.25, 1.26, 15.84], [3.4, 4.83, 16.66], [5.91, 3.43, 17.06], [4.21, 6.41, 17.23], [3.86, 3.07, 17.52], [2.16, 2.32, 17.56], [0.28, 5.01, 17.65], [0.42, 1.47, 17.86], [4.72, 1.31, 17.93], [1.07, 6.48, 18.32], [4.03, 3.86, 19.2], [0.34, 2.37, 19.6], [3.48, 6.43, 20.48], [5.99, 4.93, 20.87], [3.95, 4.76, 20.94], [4.09, 1.22, 21.15], [2.22, 3.91, 21.23], [0.51, 3.16, 21.27], [0.34, 6.51, 21.56], [4.8, 2.8, 21.74], [0.97, 1.41, 22.13], [4.12, 4.98, 22.96], [0.29, 3.58, 23.35], [4.92, 6.56, 23.53], [4.58, 3.22, 23.82], [2.87, 2.47, 23.86], [1.0, 5.16, 23.95], [1.13, 1.62, 24.16], [5.44, 1.46, 24.22], [1.78, 6.64, 24.62], [4.74, 4.01, 25.5], [1.06, 2.52, 25.89], [4.13, 6.63, 26.67], [0.32, 5.09, 27.1], [4.61, 4.96, 27.18], [4.79, 1.37, 27.51], [2.88, 4.09, 27.49], [1.17, 3.34, 27.55], [1.05, 6.64, 27.79], [5.49, 2.97, 28.01], [1.63, 1.57, 28.46], [4.79, 5.16, 29.14], [0.97, 3.73, 29.64], [5.47, 0.04, 29.93], [5.25, 3.46, 30.1], [3.51, 2.72, 30.29], [1.86, 5.25, 30.11], [1.81, 1.81, 30.44], [6.12, 1.66, 30.64], [2.4, 0.15, 30.74], [5.42, 4.43, 31.61], [5.21, 8.79, 6.95], [2.05, 12.88, 8.02], [4.52, 11.34, 8.21], [2.58, 11.28, 8.67], [2.68, 7.69, 8.63], [1.0, 10.26, 8.32], [5.5, 9.52, 8.47], [5.28, 12.92, 8.93], [3.47, 9.25, 9.18], [5.93, 7.82, 9.52], [2.7, 11.42, 10.54], [5.34, 9.98, 10.79], [3.61, 12.93, 11.09], [3.43, 9.52, 11.27], [1.64, 8.86, 11.23], [6.05, 11.56, 11.35], [6.27, 8.07, 11.5], [4.19, 7.81, 11.73], [0.53, 13.05, 11.93], [3.49, 10.39, 12.9], [6.15, 8.9, 13.3], [2.94, 12.96, 14.18], [5.45, 11.46, 14.57], [3.42, 11.29, 14.64], [3.55, 7.76, 14.85], [1.68, 10.44, 14.93], [6.31, 9.69, 14.98], [6.14, 13.04, 15.26], [4.26, 9.34, 15.44], [0.43, 7.94, 15.84], [3.58, 11.51, 16.66], [6.09, 10.11, 17.06], [4.39, 13.09, 17.23], [4.04, 9.75, 17.52], [2.33, 9.01, 17.56], [0.46, 11.69, 17.65], [0.6, 8.15, 17.86], [4.9, 7.99, 17.93], [1.25, 13.17, 18.32], [4.21, 10.54, 19.2], [0.52, 9.05, 19.6], [3.66, 13.11, 20.48], [6.17, 11.61, 20.87], [4.13, 11.44, 20.94], [4.27, 7.91, 21.15], [2.39, 10.59, 21.23], [0.69, 9.84, 21.27], [0.52, 13.19, 21.56], [4.98, 9.49, 21.74], [1.15, 8.09, 22.13], [4.3, 11.66, 22.96], [0.47, 10.26, 23.35], [5.1, 13.24, 23.53], [4.76, 9.9, 23.82], [3.05, 9.16, 23.86], [1.17, 11.84, 23.95], [1.31, 8.3, 24.16], [5.62, 8.14, 24.22], [1.96, 13.32, 24.62], [4.92, 10.69, 25.5], [1.24, 9.2, 25.89], [4.38, 13.2, 26.96], [0.54, 11.73, 27.26], [4.84, 11.49, 27.28], [4.98, 8.04, 27.41], [3.11, 10.68, 27.61], [1.38, 9.95, 27.59], [1.22, 13.34, 27.9], [5.71, 9.59, 28.07], [1.87, 8.19, 28.42], [5.08, 11.76, 29.4], [1.2, 10.33, 29.76], [5.64, 6.69, 29.76], [5.53, 10.05, 30.22], [3.74, 9.29, 30.32], [1.92, 11.93, 30.38], [2.12, 8.28, 30.4], [6.41, 8.17, 30.56], [2.88, 6.66, 30.55], [5.66, 10.37, 32.0], [5.38, 3.34, 54.45], [1.82, 3.32, 54.49], [2.04, 5.55, 52.6], [5.17, 5.57, 52.59], [5.06, 3.3, 50.23], [2.2, 3.33, 50.23], [2.1, 5.55, 48.18], [5.27, 5.55, 48.18], [5.22, 3.32, 46.06], [2.05, 3.32, 46.06], [2.1, 5.55, 43.93], [5.27, 5.55, 43.93], [5.22, 3.32, 41.81], [2.05, 3.32, 41.81], [2.1, 5.55, 39.69], [5.27, 5.55, 39.69], [5.12, 3.31, 37.57], [2.19, 3.44, 37.52], [2.08, 5.63, 35.3], [5.5, 5.64, 35.32], [5.38, 3.3, 33.59], [1.84, 2.93, 33.02], [5.5, 7.8, 54.45], [1.94, 7.78, 54.49], [2.16, 10.01, 52.6], [5.29, 10.02, 52.59], [5.18, 7.76, 50.23], [2.32, 7.78, 50.23], [2.22, 10.0, 48.18], [5.39, 10.0, 48.18], [5.33, 7.78, 46.06], [2.16, 7.78, 46.06], [2.22, 10.0, 43.93], [5.39, 10.0, 43.93], [5.33, 7.78, 41.81], [2.16, 7.78, 41.81], [2.22, 10.0, 39.69], [5.39, 10.0, 39.69], [5.45, 7.76, 37.57], [2.05, 7.64, 37.52], [2.18, 10.15, 35.33], [5.31, 10.09, 35.36], [5.54, 8.09, 33.19], [2.03, 8.16, 33.19], [5.62, 12.25, 54.45], [2.06, 12.23, 54.49], [1.92, 1.1, 52.6], [5.05, 1.11, 52.59], [5.3, 12.21, 50.23], [2.44, 12.24, 50.23], [1.99, 1.09, 48.18], [5.16, 1.09, 48.18], [5.45, 12.23, 46.06], [2.28, 12.23, 46.06], [1.99, 1.09, 43.93], [5.16, 1.09, 43.93], [5.45, 12.23, 41.81], [2.28, 12.23, 41.81], [1.99, 1.09, 39.69], [5.16, 1.09, 39.69], [5.53, 12.26, 37.59], [2.21, 12.24, 37.7], [1.93, 0.99, 35.23], [5.14, 1.01, 35.61], [5.53, 12.28, 33.38], [2.06, 12.16, 33.38]], "relaxed_positions_A": [[5.03, 2.11, 6.95], [1.87, 6.2, 8.02], [4.34, 4.66, 8.21], [2.4, 4.6, 8.67], [2.5, 1.01, 8.63], [0.82, 3.58, 8.32], [5.33, 2.84, 8.47], [5.1, 6.23, 8.93], [3.3, 2.57, 9.18], [5.75, 1.14, 9.52], [2.52, 4.74, 10.54], [5.16, 3.3, 10.79], [3.44, 6.25, 11.09], [3.25, 2.83, 11.27], [1.47, 2.17, 11.23], [5.88, 4.88, 11.35], [6.1, 1.38, 11.5], [4.01, 1.13, 11.73], [0.35, 6.37, 11.93], [3.31, 3.71, 12.9], [5.97, 2.22, 13.3], [2.77, 6.28, 14.18], [5.27, 4.78, 14.57], [3.24, 4.61, 14.64], [3.38, 1.07, 14.85], [1.5, 3.76, 14.93], [6.14, 3.01, 14.98], [5.97, 6.36, 15.26], [4.08, 2.65, 15.44], [0.25, 1.26, 15.84], [3.4, 4.83, 16.66], [5.91, 3.43, 17.06], [4.21, 6.41, 17.23], [3.86, 3.07, 17.52], [2.16, 2.32, 17.56], [0.28, 5.01, 17.65], [0.42, 1.47, 17.86], [4.72, 1.31, 17.93], [1.07, 6.48, 18.32], [4.03, 3.86, 19.2], [0.34, 2.37, 19.6], [3.48, 6.43, 20.48], [5.99, 4.93, 20.87], [3.95, 4.76, 20.94], [4.09, 1.22, 21.15], [2.22, 3.91, 21.23], [0.51, 3.16, 21.27], [0.34, 6.51, 21.56], [4.8, 2.8, 21.74], [0.97, 1.41, 22.13], [4.12, 4.98, 22.96], [0.29, 3.58, 23.35], [4.92, 6.56, 23.53], [4.58, 3.22, 23.82], [2.87, 2.47, 23.86], [1.0, 5.16, 23.95], [1.13, 1.62, 24.16], [5.44, 1.46, 24.22], [1.78, 6.64, 24.62], [4.74, 4.01, 25.5], [1.06, 2.52, 25.89], [4.15, 6.63, 26.66], [0.32, 5.08, 27.11], [4.62, 4.97, 27.19], [4.79, 1.37, 27.51], [2.88, 4.09, 27.5], [1.18, 3.33, 27.56], [1.03, 6.64, 27.8], [5.48, 2.98, 28.01], [1.6, 1.58, 28.47], [4.81, 5.17, 29.15], [0.97, 3.75, 29.65], [5.46, 0.04, 29.94], [5.25, 3.46, 30.11], [3.5, 2.74, 30.27], [1.85, 5.28, 30.09], [1.81, 1.85, 30.48], [6.1, 1.67, 30.64], [2.37, 0.17, 30.69], [5.39, 4.43, 31.61], [5.21, 8.79, 6.95], [2.05, 12.88, 8.02], [4.52, 11.34, 8.21], [2.58, 11.28, 8.67], [2.68, 7.69, 8.63], [1.0, 10.26, 8.32], [5.5, 9.52, 8.47], [5.28, 12.92, 8.93], [3.47, 9.25, 9.18], [5.93, 7.82, 9.52], [2.7, 11.42, 10.54], [5.34, 9.98, 10.79], [3.61, 12.93, 11.09], [3.43, 9.52, 11.27], [1.64, 8.86, 11.23], [6.05, 11.56, 11.35], [6.27, 8.07, 11.5], [4.19, 7.81, 11.73], [0.53, 13.05, 11.93], [3.49, 10.39, 12.9], [6.15, 8.9, 13.3], [2.94, 12.96, 14.18], [5.45, 11.46, 14.57], [3.42, 11.29, 14.64], [3.55, 7.76, 14.85], [1.68, 10.44, 14.93], [6.31, 9.69, 14.98], [6.14, 13.04, 15.26], [4.26, 9.34, 15.44], [0.43, 7.94, 15.84], [3.58, 11.51, 16.66], [6.09, 10.11, 17.06], [4.39, 13.09, 17.23], [4.04, 9.75, 17.52], [2.33, 9.01, 17.56], [0.46, 11.69, 17.65], [0.6, 8.15, 17.86], [4.9, 7.99, 17.93], [1.25, 13.17, 18.32], [4.21, 10.54, 19.2], [0.52, 9.05, 19.6], [3.66, 13.11, 20.48], [6.17, 11.61, 20.87], [4.13, 11.44, 20.94], [4.27, 7.91, 21.15], [2.39, 10.59, 21.23], [0.69, 9.84, 21.27], [0.52, 13.19, 21.56], [4.98, 9.49, 21.74], [1.15, 8.09, 22.13], [4.3, 11.66, 22.96], [0.47, 10.26, 23.35], [5.1, 13.24, 23.53], [4.76, 9.9, 23.82], [3.05, 9.16, 23.86], [1.17, 11.84, 23.95], [1.31, 8.3, 24.16], [5.62, 8.14, 24.22], [1.96, 13.32, 24.62], [4.92, 10.69, 25.5], [1.24, 9.2, 25.89], [4.42, 13.2, 26.96], [0.54, 11.73, 27.26], [4.84, 11.49, 27.29], [4.98, 8.04, 27.41], [3.11, 10.69, 27.62], [1.38, 9.94, 27.6], [1.21, 13.33, 27.92], [5.7, 9.59, 28.07], [1.84, 8.19, 28.42], [5.08, 11.77, 29.39], [1.2, 10.33, 29.76], [5.64, 6.7, 29.77], [5.52, 10.05, 30.23], [3.72, 9.32, 30.34], [1.92, 11.94, 30.35], [2.11, 8.3, 30.44], [6.39, 8.19, 30.54], [2.89, 6.69, 30.47], [5.66, 10.4, 31.99], [5.38, 3.35, 54.44], [1.82, 3.33, 54.48], [2.04, 5.56, 52.59], [5.16, 5.58, 52.58], [5.06, 3.31, 50.22], [2.2, 3.33, 50.22], [2.1, 5.56, 48.17], [5.27, 5.56, 48.17], [5.21, 3.33, 46.05], [2.04, 3.33, 46.05], [2.1, 5.56, 43.92], [5.27, 5.56, 43.92], [5.21, 3.33, 41.8], [2.04, 3.33, 41.8], [2.1, 5.56, 39.68], [5.27, 5.56, 39.68], [5.13, 3.31, 37.58], [2.13, 3.44, 37.47], [2.08, 5.62, 35.38], [5.42, 5.69, 35.3], [5.32, 3.34, 33.62], [1.84, 2.95, 33.01], [5.5, 7.81, 54.44], [1.94, 7.78, 54.48], [2.16, 10.01, 52.59], [5.28, 10.03, 52.58], [5.18, 7.76, 50.22], [2.31, 7.79, 50.22], [2.22, 10.01, 48.17], [5.39, 10.01, 48.17], [5.33, 7.78, 46.05], [2.16, 7.78, 46.05], [2.22, 10.01, 43.92], [5.39, 10.01, 43.92], [5.33, 7.78, 41.8], [2.16, 7.78, 41.8], [2.22, 10.01, 39.68], [5.39, 10.01, 39.68], [5.42, 7.78, 37.6], [2.06, 7.67, 37.49], [2.21, 10.15, 35.31], [5.32, 10.1, 35.33], [5.49, 8.07, 33.23], [2.0, 8.11, 33.16], [5.62, 12.26, 54.44], [2.06, 12.24, 54.48], [1.92, 1.1, 52.59], [5.05, 1.12, 52.58], [5.3, 12.22, 50.22], [2.43, 12.24, 50.22], [1.98, 1.1, 48.17], [5.15, 1.1, 48.17], [5.45, 12.24, 46.05], [2.28, 12.24, 46.05], [1.98, 1.1, 43.92], [5.15, 1.1, 43.92], [5.45, 12.24, 41.8], [2.28, 12.24, 41.8], [1.98, 1.1, 39.68], [5.15, 1.1, 39.68], [5.54, 12.26, 37.59], [2.22, 12.23, 37.65], [1.93, 0.98, 35.23], [5.15, 1.01, 35.6], [5.55, 12.3, 33.37], [2.09, 12.16, 33.34]], "largest_force_eV_per_A": 0.064}, "notes_on_the_results": {"warnings": ["Spin–orbit coupling may close or invert PbSe's gap, so its edges may be out by a few tenths of an eV.", "The comparison with measurements had no search of the whole zone, and took every spin–orbit shift from r²SCAN, so it doesn't test how the edges of PbSe are found here."]}, "run_times": ["structure search with the learned potential PET-MAD and D3 (226 atoms): 617 s on 16 vCPUs (AMD EPYC).", "r²SCAN+rVV10 potentials and edges of a bulk crystal in our DFT code, 2 runs (2 to 20 atoms): 4 to 20 s each on 16 vCPUs (AMD EPYC, Intel Xeon).", "HSE06 band edges of a bulk crystal in our DFT code (20 atoms): 8 s on 60 vCPUs (AMD EPYC).", "HSE06 band edges of a bulk crystal in our DFT code (2 atoms): 6 s on 16 vCPUs (AMD EPYC).", "r²SCAN+rVV10 relaxation of a slab in our DFT code, 5 runs (66 to 226 atoms): 152 to 2,962 s each on 16 vCPUs (AMD EPYC, Intel Xeon).", "r²SCAN+rVV10 single point of a slab in our DFT code, 5 runs (66 to 226 atoms): 111 to 534 s each on 16 vCPUs (AMD EPYC, Intel Xeon).", "HSE06 band edges of CuNbO₃, at listed points and over the zone, in our DFT code (20 atoms): 24 s on 16 vCPUs (AMD EPYC).", "HSE06 band edges of PbSe, at listed points and over the zone, in our DFT code (2 atoms): 9 s on 16 vCPUs (Intel Xeon).", "HSE06 band edges of PbSe over the zone, without and with spin–orbit coupling, each started from r²SCAN, in our DFT code (2 atoms): 41 s on 16 vCPUs (Intel Xeon)."]}